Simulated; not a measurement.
{"material": "F-43m InAs(110) on P6₃/mmc BN(0001)", "family": "junctions of semiconductors and insulators", "design": {"substrate": "BN", "film": "InAs", "fit": 1}, "method": "One abrupt interface between two stoichiometric slabs in vacuum, at 0 K, with the film strained to the substrate. Indices are on the axes of each space group's standard setting. Each crystal was relaxed beforehand in r²SCAN+rVV10 in VASP. The learned potential PET-MAD ranked its faces and endings, and with D3 chose the arrangement, and but for magnetic metals and some other magnets set the film's thinning and inner displacements and each slab's far face, which DFT holds as they are. r²SCAN+rVV10 in our DFT code (PAW, 480 eV, dipole correction) relaxed up to 6 Å on each side of the interface, and the same atoms of each slab alone, for up to three pairs of endings. The values are those of the pair with the highest work of separation less the cost of its two cuts, which is the potential's less what the bare slabs gain in DFT. Band edges are those of the unstrained bulk crystals in HSE06, plus any spin–orbit shift from r²SCAN in VASP, lined up by the atoms' potentials in each slab's middle, and followed to the interface along any field there.", "check_against_measurements": {"summary": "The valence offsets were compared with published measurements on 103 pairs, whatever face was measured, and the conduction offsets on 40, many of them derived from measured gaps. They were 0.91 and 0.93 eV off (root mean square). Half of the valence offsets were within 0.38 eV, but 19 missed by over 1 eV, and the worst by 3.9 eV. Sorted afterwards, those with a face that is said to be made neutral by a partly filled plane, or with a warning of a field, did no better than predicting no change, and those with a gap of over 6 eV were about 1.2 eV off. The work and the dipole are unchecked. About a fifth of the library was added after this comparison: most of its magnets, ordered alloys and semimetals, every crystal of over 24 atoms, and those with Pr, Nd or a noble gas.", "properties": {"valence offset": {"bar": "missed, with a mean error in a change of 0.92 eV, against a bar of 0.35 and 1.76 for predicting no change", "least_change_taken_as_resolved": "0.95 eV"}, "conduction offset": {"bar": "missed, with a mean error in a change of 0.70 eV, against a bar of 0.35 and 1.42 for predicting no change", "least_change_taken_as_resolved": "0.95 eV"}}}, "known_limit": "Our DFT code often warns that a k-mesh, which is shifted off Γ, lacks the crystal's symmetry. For 107 bulk crystals with that warning, the HSE06 gaps were within 0.1 eV of VASP's. Its effect on the slabs is untested.", "warnings": ["Nothing tests how far the two crystals would react in time, or whether this interface could be grown. Other faces, endings or oxygen contents can give very different values."], "caution": "Some of these results are doubtful; see the notes after them.", "substrate": {"formula": "BN", "space_group": "P6_3/mmc", "lattice_lengths_A": [2.502, 2.502, 6.471], "face": "(0001)", "cells_in_the_ending": 1, "outer_planes_before_relaxing": "BN, BN at 3.2 Å", "on_the_relaxed_bare_face": "each element's outermost atom lies at a depth of 0.0 Å for B and 0.0 Å for N", "hse06_gap_eV": 5.52, "r2scan_rvv10_gap_without_spin_orbit_coupling_eV": 4.72, "spin_orbit_coupling_included": false, "bare_ionisation_energy_eV": 6.58, "bare_electron_affinity_eV": 1.06}, "film": {"formula": "InAs", "space_group": "F-43m", "lattice_lengths_A": [6.088, 6.088, 6.088], "face": "(110)", "cells_in_the_ending": 1, "outer_planes_before_relaxing": "InAs, InAs at 2.2 Å", "on_the_relaxed_bare_face": "each element's outermost atom lies at a depth of 0.0 Å for As and 0.7 Å for In", "note": "The lattice lengths are the unstrained crystal's, and the bare levels the strained film's.", "hse06_gap_eV": 0.29, "r2scan_rvv10_gap_without_spin_orbit_coupling_eV": 0.12, "spin_orbit_coupling_included": true, "bare_ionisation_energy_eV": 5.2, "bare_electron_affinity_eV": 4.91}, "fit": "2 cells of InAs(110) on 10 of BN(0001), with [1-10] along [1-100], in 54.2 Å² and 164 atoms; the film is strained by +2.8% and +0.7% in the plane and −1.4% along its normal", "values": {"valence_offset_eV": 1.64, "conduction_offset_eV": -3.59, "work_of_separation_J_per_m2": 0.23, "shortest_distance_across_A": 3.45, "interface_dipole_eV": 0.26, "alignment": "straddling (type I), with the lower conduction edge in InAs and the higher valence edge in InAs"}, "standard_errors": {}, "definitions": {"valence_offset_eV": "The film's valence edge less the substrate's.", "conduction_offset_eV": "The film's conduction edge less the substrate's.", "work_of_separation_J_per_m2": "The energy to part the interface into two relaxed slabs, with the film still strained.", "shortest_distance_across_A": "The shortest distance between an atom of the substrate and one of the film.", "interface_dipole_eV": "How far joining raises the film's levels against the substrate's, from where a common vacuum level puts them."}, "search": ["the learned potential PET-MAD, with D3's dispersion, relaxed 32 placings, and has a work of separation of 0.22 J/m² for this one", "BN ends, before relaxing and in one cell of its face, in BN, BN at 3.2 Å", "InAs ends, before relaxing and in one cell of its face, in InAs, InAs at 2.2 Å"], "other_endings": [], "bonding": "shortest distance across 3.45 Å (As–B, the film's atom first); contacts within 1.17 times their covalent radii and 0.7 Å of both atoms' shortest: none", "structure": {"cell_A": [[0.0, 4.334, 0.0], [-12.511, 0.0, 0.0], [0.0, 0.0, 56.0]], "symbols": "B N B N B N B N B N B N B N B N B N B N B N B N B N B N B N B N B N B N B N B N B N B N B N B N B N B N B N B N B N B N B N B N B N B N B N B N B N B N B N B N B N B N B N B N B N B N B N B N B N B N B N B N B N B N B N B N B N B N B N B N In As In As In As In As In As In As In As In As In As In As In As In As In As In As In As In As In As In As In As In As In As In As", "substrate_atoms": 120, "positions_from_the_learned_potential_A": [[-9.99, 1.44, 7.18], [-8.74, 0.72, 7.18], [-8.77, 0.71, 10.5], [-10.02, 1.44, 10.5], [-10.01, 1.44, 13.87], [-8.76, 0.72, 13.87], [-8.76, 0.72, 17.1], [-10.01, 1.44, 17.1], [-10.01, 1.45, 20.47], [-8.76, 0.73, 20.47], [-8.77, 0.73, 23.82], [-10.02, 1.46, 23.82], [-11.24, 3.61, 7.18], [-9.99, 2.89, 7.18], [-10.02, 2.88, 10.5], [-11.27, 3.6, 10.5], [-11.26, 3.61, 13.87], [-10.01, 2.89, 13.87], [-10.01, 2.89, 17.1], [-11.26, 3.61, 17.1], [-11.26, 3.62, 20.47], [-10.01, 2.89, 20.46], [-10.02, 2.9, 23.82], [-11.27, 3.62, 23.79], [-7.49, 1.44, 7.18], [-6.24, 0.72, 7.18], [-6.27, 0.71, 10.5], [-7.52, 1.44, 10.5], [-7.51, 1.44, 13.87], [-6.26, 0.72, 13.87], [-6.26, 0.72, 17.1], [-7.51, 1.44, 17.1], [-7.5, 1.45, 20.47], [-6.25, 0.73, 20.46], [-6.27, 0.73, 23.79], [-7.52, 1.46, 23.8], [-8.74, 3.61, 7.18], [-7.49, 2.89, 7.18], [-7.52, 2.88, 10.5], [-8.77, 3.6, 10.5], [-8.76, 3.61, 13.87], [-7.51, 2.89, 13.87], [-7.51, 2.89, 17.1], [-8.76, 3.61, 17.1], [-8.76, 3.62, 20.47], [-7.5, 2.89, 20.47], [-7.52, 2.9, 23.81], [-8.77, 3.62, 23.83], [-4.99, 1.44, 7.18], [-3.74, 0.72, 7.18], [-3.76, 0.71, 10.5], [-5.01, 1.44, 10.5], [-5.0, 1.44, 13.87], [-3.75, 0.72, 13.87], [-3.75, 0.72, 17.1], [-5.0, 1.44, 17.1], [-5.0, 1.45, 20.47], [-3.75, 0.73, 20.46], [-3.77, 0.73, 23.81], [-5.02, 1.45, 23.78], [-6.24, 3.61, 7.18], [-4.99, 2.89, 7.18], [-5.01, 2.88, 10.5], [-6.27, 3.6, 10.5], [-6.26, 3.61, 13.87], [-5.0, 2.89, 13.87], [-5.0, 2.89, 17.1], [-6.26, 3.61, 17.1], [-6.25, 3.62, 20.47], [-5.0, 2.89, 20.46], [-5.02, 2.9, 23.8], [-6.27, 3.62, 23.78], [-2.49, 1.44, 7.18], [-1.23, 0.72, 7.18], [-1.26, 0.71, 10.5], [-2.51, 1.44, 10.5], [-2.5, 1.44, 13.87], [-1.25, 0.72, 13.87], [-1.25, 0.72, 17.1], [-2.5, 1.44, 17.1], [-2.5, 1.45, 20.46], [-1.25, 0.73, 20.46], [-1.26, 0.73, 23.79], [-2.52, 1.45, 23.82], [-3.74, 3.61, 7.18], [-2.49, 2.89, 7.18], [-2.51, 2.88, 10.5], [-3.76, 3.6, 10.5], [-3.75, 3.61, 13.87], [-2.5, 2.89, 13.87], [-2.5, 2.89, 17.1], [-3.75, 3.61, 17.1], [-3.75, 3.62, 20.47], [-2.5, 2.89, 20.46], [-2.52, 2.9, 23.81], [-3.77, 3.62, 23.82], [-12.49, 1.44, 7.18], [-11.24, 0.72, 7.18], [-11.27, 0.71, 10.5], [-0.01, 1.44, 10.5], [0.0, 1.44, 13.87], [-11.26, 0.72, 13.87], [-11.26, 0.72, 17.1], [0.0, 1.44, 17.1], [-12.51, 1.45, 20.46], [-11.26, 0.73, 20.46], [-11.27, 0.73, 23.79], [-0.01, 1.45, 23.75], [-1.23, 3.61, 7.18], [-12.49, 2.89, 7.18], [-0.01, 2.88, 10.5], [-1.26, 3.6, 10.5], [-1.25, 3.61, 13.87], [0.0, 2.89, 13.87], [0.0, 2.89, 17.1], [-1.25, 3.61, 17.1], [-1.25, 3.62, 20.46], [-12.51, 2.89, 20.46], [-0.01, 2.9, 23.78], [-1.26, 3.62, 23.8], [-7.47, 0.09, 48.09], [-6.18, 2.26, 48.82], [-4.78, 2.26, 46.57], [-3.25, 0.09, 46.46], [-7.88, 0.09, 44.33], [-6.33, 2.25, 44.38], [-4.78, 2.25, 42.24], [-3.23, 0.08, 42.24], [-1.65, 0.08, 40.12], [-6.36, 2.25, 40.12], [-4.78, 2.25, 38.0], [-3.23, 0.08, 38.0], [-7.9, 0.08, 35.87], [-6.36, 2.25, 35.88], [-4.78, 2.25, 33.75], [-3.23, 0.08, 33.75], [-7.89, 0.09, 31.67], [-6.34, 2.25, 31.61], [-4.8, 2.26, 29.43], [-3.26, 0.09, 29.53], [-7.5, 0.09, 27.89], [-6.22, 2.26, 27.18], [-1.21, 0.09, 48.09], [-12.44, 2.26, 48.82], [-11.04, 2.26, 46.57], [-9.5, 0.09, 46.46], [-1.63, 0.09, 44.33], [-0.07, 2.25, 44.38], [-11.03, 2.25, 42.24], [-9.49, 0.08, 42.24], [-7.9, 0.08, 40.12], [-0.1, 2.25, 40.12], [-11.03, 2.25, 38.0], [-9.49, 0.08, 38.0], [-1.65, 0.08, 35.87], [-0.1, 2.25, 35.88], [-11.03, 2.25, 33.75], [-9.49, 0.08, 33.75], [-1.63, 0.08, 31.67], [-0.08, 2.25, 31.61], [-11.06, 2.26, 29.43], [-9.52, 0.09, 29.54], [-1.24, 0.1, 27.89], [-12.46, 2.27, 27.18]], "relaxed_positions_A": [[-9.99, 1.44, 7.18], [-8.74, 0.72, 7.18], [-8.77, 0.71, 10.5], [-10.02, 1.44, 10.5], [-10.01, 1.44, 13.87], [-8.76, 0.72, 13.87], [-8.76, 0.72, 17.1], [-10.01, 1.44, 17.1], [-10.01, 1.45, 20.45], [-8.76, 0.73, 20.45], [-8.77, 0.73, 23.8], [-10.02, 1.46, 23.8], [-11.24, 3.61, 7.18], [-9.99, 2.89, 7.18], [-10.02, 2.88, 10.5], [-11.27, 3.6, 10.5], [-11.26, 3.61, 13.87], [-10.01, 2.89, 13.87], [-10.01, 2.89, 17.1], [-11.26, 3.61, 17.1], [-11.26, 3.62, 20.45], [-10.01, 2.89, 20.45], [-10.02, 2.9, 23.8], [-11.27, 3.62, 23.77], [-7.49, 1.44, 7.18], [-6.24, 0.72, 7.18], [-6.27, 0.71, 10.5], [-7.52, 1.44, 10.5], [-7.51, 1.44, 13.87], [-6.26, 0.72, 13.87], [-6.26, 0.72, 17.1], [-7.51, 1.44, 17.1], [-7.51, 1.45, 20.45], [-6.25, 0.73, 20.45], [-6.27, 0.74, 23.77], [-7.52, 1.46, 23.78], [-8.74, 3.61, 7.18], [-7.49, 2.89, 7.18], [-7.52, 2.88, 10.5], [-8.77, 3.6, 10.5], [-8.76, 3.61, 13.87], [-7.51, 2.89, 13.87], [-7.51, 2.89, 17.1], [-8.76, 3.61, 17.1], [-8.76, 3.62, 20.45], [-7.51, 2.89, 20.45], [-7.52, 2.9, 23.79], [-8.77, 3.62, 23.81], [-4.99, 1.44, 7.18], [-3.74, 0.72, 7.18], [-3.76, 0.71, 10.5], [-5.01, 1.44, 10.5], [-5.0, 1.44, 13.87], [-3.75, 0.72, 13.87], [-3.75, 0.72, 17.1], [-5.0, 1.44, 17.1], [-5.0, 1.45, 20.45], [-3.75, 0.72, 20.45], [-3.77, 0.73, 23.78], [-5.01, 1.46, 23.76], [-6.24, 3.61, 7.18], [-4.99, 2.89, 7.18], [-5.01, 2.88, 10.5], [-6.27, 3.6, 10.5], [-6.26, 3.61, 13.87], [-5.0, 2.89, 13.87], [-5.0, 2.89, 17.1], [-6.26, 3.61, 17.1], [-6.26, 3.62, 20.45], [-5.0, 2.89, 20.45], [-5.02, 2.9, 23.78], [-6.27, 3.63, 23.77], [-2.49, 1.44, 7.18], [-1.23, 0.72, 7.18], [-1.26, 0.71, 10.5], [-2.51, 1.44, 10.5], [-2.5, 1.44, 13.87], [-1.25, 0.72, 13.87], [-1.25, 0.72, 17.1], [-2.5, 1.44, 17.1], [-2.5, 1.45, 20.45], [-1.25, 0.73, 20.45], [-1.26, 0.73, 23.77], [-2.51, 1.46, 23.8], [-3.74, 3.61, 7.18], [-2.49, 2.89, 7.18], [-2.51, 2.88, 10.5], [-3.76, 3.6, 10.5], [-3.75, 3.61, 13.87], [-2.5, 2.89, 13.87], [-2.5, 2.89, 17.1], [-3.75, 3.61, 17.1], [-3.75, 3.61, 20.45], [-2.5, 2.89, 20.45], [-2.51, 2.9, 23.79], [-3.76, 3.62, 23.8], [-12.49, 1.44, 7.18], [-11.24, 0.72, 7.18], [-11.27, 0.71, 10.5], [-0.01, 1.44, 10.5], [0.0, 1.44, 13.87], [-11.26, 0.72, 13.87], [-11.26, 0.72, 17.1], [0.0, 1.44, 17.1], [-12.51, 1.45, 20.45], [-11.26, 0.73, 20.45], [-11.27, 0.73, 23.77], [-0.01, 1.46, 23.74], [-1.23, 3.61, 7.18], [-12.49, 2.89, 7.18], [-0.01, 2.88, 10.5], [-1.26, 3.6, 10.5], [-1.25, 3.61, 13.87], [0.0, 2.89, 13.87], [0.0, 2.89, 17.1], [-1.25, 3.61, 17.1], [-1.25, 3.62, 20.45], [-12.51, 2.89, 20.45], [-0.01, 2.9, 23.77], [-1.26, 3.62, 23.78], [-7.48, 0.1, 48.09], [-6.2, 2.26, 48.82], [-4.79, 2.26, 46.56], [-3.26, 0.1, 46.45], [-7.9, 0.09, 44.32], [-6.34, 2.26, 44.38], [-4.79, 2.25, 42.23], [-3.25, 0.09, 42.23], [-1.66, 0.09, 40.11], [-6.37, 2.26, 40.11], [-4.79, 2.25, 37.99], [-3.25, 0.09, 37.99], [-7.92, 0.09, 35.87], [-6.37, 2.26, 35.87], [-4.79, 2.25, 33.75], [-3.25, 0.09, 33.75], [-7.9, 0.09, 31.65], [-6.34, 2.26, 31.6], [-4.8, 2.26, 29.41], [-3.26, 0.09, 29.51], [-7.49, 0.08, 27.85], [-6.2, 2.25, 27.15], [-1.23, 0.1, 48.09], [-12.45, 2.26, 48.82], [-11.05, 2.26, 46.56], [-9.52, 0.1, 46.45], [-1.64, 0.09, 44.32], [-0.09, 2.26, 44.38], [-11.04, 2.25, 42.23], [-9.5, 0.09, 42.23], [-7.92, 0.09, 40.11], [-0.12, 2.26, 40.11], [-11.04, 2.25, 37.99], [-9.5, 0.09, 37.99], [-1.66, 0.09, 35.87], [-0.12, 2.26, 35.87], [-11.04, 2.25, 33.75], [-9.5, 0.09, 33.75], [-1.65, 0.09, 31.65], [-0.09, 2.25, 31.61], [-11.06, 2.26, 29.42], [-9.51, 0.09, 29.52], [-1.23, 0.09, 27.85], [-12.44, 2.26, 27.16]], "largest_force_eV_per_A": 0.042}, "notes_on_the_results": {"warnings": ["r²SCAN all but closes InAs's gap, so its edges are less sure."]}, "run_times": ["structure search with the learned potential PET-MAD and D3 (164 atoms): 684 s on 16 vCPUs (AMD EPYC).", "r²SCAN+rVV10 potentials and edges of a bulk crystal in our DFT code, 2 runs (2 to 4 atoms): 3 to 4 s each on 16 vCPUs (AMD EPYC).", "HSE06 band edges of a bulk crystal in our DFT code, 2 runs (2 to 4 atoms): 4 to 6 s each on 16 vCPUs (AMD EPYC).", "r²SCAN+rVV10 relaxation of a slab in our DFT code, 3 runs (44 to 164 atoms): 44 to 211 s each on 16 vCPUs (Intel Xeon).", "r²SCAN+rVV10 single point of a slab in our DFT code, 3 runs (44 to 164 atoms): 32 to 160 s each on 16 vCPUs (AMD EPYC, Intel Xeon)."]}